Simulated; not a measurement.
{"formula": "Y5RuSn2", "space_group": "Pnma", "property": "orbital make-up of the electronic states", "method": {"name": "r²SCAN, with Löwdin's projections of the states", "program": "our DFT code", "known_error": "In our tests on 61 crystals, our DFT code and VASP agreed within 0.05 eV on a centre and 1 point on a share nine times in ten, but another choice of orbitals often changes a share by 10 to 60% of itself, and typically moves a centre by 0.1 eV, or by 0.3 for an early metal's d and 0.7 for a metal's p."}, "notes": ["Our DFT code projects the states on free atoms' orbitals, made orthogonal by Löwdin's method, and our own script averages over energy, so counts and shares are approximate.", "A shell's centre is the mean energy of the middle 80% of its filled states, over all its element's atoms, and its marks are the means around their 10% and 90% points. Its count includes its share of the bonds, so a formally empty shell has one too.", "Energies are from the Fermi level, and states are counted down to −12 eV, or −17 for Y 4d, Sn 5s and Sn 5p. A shell may have gaps between its marks, so its centre is a mean and needn't be a level. Weight in a distant band can pull a mark far out, and the centre too.", "Densities of states are of both spins, and are converged to about 5%, except beside narrow peaks and in dips. Those at the Fermi level are averaged over about 0.1 eV, so beside a steep edge they take in its tail.", "The rest of the states lies in shells that aren't named, such as most elements' outer s, or in no orbital, as between the atoms. Most metals' empty p shells aren't projected on, so their neighbours' counts and shares take in part of that weight.", "The d shell of Y is wide enough to take in part of the neighbours' states, so its weight in the filled states and at the Fermi level can be too high.", "These states are calculated without spin–orbit coupling, which would split Sn 5p."], "structure": {"cell": {"a": 12.21, "b": 9.061, "c": 7.838}, "sites": [["Y", "4c", 0.0022, 0.25, 0.0363], ["Y", "4c", 0.1972, 0.25, 0.6264], ["Y", "4c", 0.2892, 0.25, 0.1502], ["Y", "8d", 0.0696, 0.529, 0.3199], ["Ru", "4c", 0.008, 0.25, 0.4354], ["Sn", "8d", 0.1691, 0.0043, 0.9244]], "relaxed_in": "r²SCAN", "starting_structure": "a guess, made by putting other elements into another crystal's structure, and relaxing or resizing it with learned potentials"}, "values": {"filled_shells": {"Y 4d": {"electrons_per_atom": 2.0, "centre_eV": -1.8, "lower_mark_eV": -4.4, "upper_mark_eV": -0.3}, "Ru 4d": {"electrons_per_atom": 7.6, "centre_eV": -2.05, "lower_mark_eV": -2.6, "upper_mark_eV": -1.4}, "Sn 5s": {"electrons_per_atom": 1.3, "centre_eV": -7.47, "lower_mark_eV": -8.1, "upper_mark_eV": -6.0}, "Sn 5p": {"electrons_per_atom": 3.3, "centre_eV": -2.03, "lower_mark_eV": -3.5, "upper_mark_eV": -0.8}}, "states_at_the_fermi_level_per_eV_per_atom": 0.71, "mean_states_per_eV_per_atom_in_ranges_from_the_fermi_level": {"−1.5 to 0 eV": 0.61, "−0.3 to 0 eV": 0.51, "0 to 0.3 eV": 0.84, "0 to 1.5 eV": 0.85}, "shares_at_the_fermi_level_percent": {"Y 4d": 71, "Sn 5p": 8, "Ru 4d": 5, "the rest": 16}, "states_at_the_fermi_level_per_eV_per_atom_of_its_element": {"Y 4d": 0.81, "Ru 4d": 0.26, "Sn 5s": 0.012, "Sn 5p": 0.23}}, "ground_state": {"method": "r²SCAN", "program": "our DFT code", "energy_above_hull_meV_per_atom": 0, "magnetic_order": "none"}, "notes_on_the_results": {"notes": ["Within 1.5 eV of the Fermi level the density of states, per eV and atom and averaged over about 0.1 eV, is highest (1.04) at +1.25 eV. Within 1.5 eV of the Fermi level it is lowest (0.38) at −0.75 eV."]}, "run_times": {"this_property": ["Our DFT code, r²SCAN single point with density of states (32 atoms, 60 k-points, 432-point k-mesh for the density of states): 3.3 min on 16 vCPUs (AMD EPYC)."]}}